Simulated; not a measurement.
{"material": "amorphous As₃₂Ga₁₅Se₅₃", "family": "chalcogenide glasses", "design": {"Ge": 0, "As": 32, "Sb": 0, "Si": 0, "Ga": 15, "chalcogens": {"Se": 100}}, "nominal_atomic_percent": {"As": 32, "Ga": 15, "Se": 53.0}, "method": "One small cell of this glass, which a learned potential quenched from the melt. r²SCAN-D3 in the DFT code relaxed the atoms without spin, in a cell whose volume the potential had set, and HSE06 was run on the result. A gap lies between a cell's highest filled and lowest empty levels at Γ. The gap without tail states leaves about four orbitals per hundred atoms out of each band. The formation energy is from the elements' crystals, with no correction. The quench is many orders of magnitude faster than any real melt's, and the glass has no hydrogen or pores, so a deposited film may be denser or lighter. This composition may crystallise or unmix when it is really melted. In tests r²SCAN-D3 lowered the potential's resting cells by 20 to 75 meV/atom, so the potential's structures are approximate.", "check_against_measurements": "None of these values has been checked against measurements.", "atoms_in_the_cell": {"As": 26, "Ga": 12, "Se": 43}, "shows_crystalline_order": false, "formation_energy_ev_per_atom": -0.217, "r2scan_gap_ev": 1.341, "r2scan_gap_without_tail_states_ev": 1.778, "hse06_gap_ev": 1.806, "hse06_gap_without_tail_states_ev": 2.265, "relaxation": {"converged": true, "steps": 30, "energy_change_ev": -2.95, "largest_force_left_ev_per_angstrom": 0.051}, "structure_from_the_learned_potential": {"cubic_cell_side_angstrom": 13.184, "positions_angstrom": {"As": [[2.336, 9.236, 8.867], [7.031, 10.932, 0.286], [5.377, 8.036, 2.822], [10.679, 6.657, 2.086], [8.963, 8.249, 1.1], [7.499, 10.576, 6.681], [10.081, 8.709, 8.154], [3.953, 9.849, 5.881], [1.433, 4.16, 7.488], [9.273, 10.92, 12.347], [0.638, 5.167, 13.175], [8.432, 12.103, 3.263], [9.332, 10.39, 4.986], [0.897, 5.895, 2.341], [7.334, 4.727, 7.002], [5.681, 10.461, 11.423], [6.783, 2.37, 7.703], [1.058, 2.5, 10.322], [4.653, 2.264, 6.422], [12.663, 9.368, 12.807], [2.095, 12.525, 3.687], [1.801, 10.43, 2.3], [11.425, 9.663, 6.268], [12.76, 7.965, 1.795], [7.357, 8.084, 6.397], [0.472, 2.393, 4.499]], "Ga": [[7.709, 3.838, 10.579], [10.92, 3.1, 1.649], [10.979, 3.761, 8.356], [8.151, 2.549, 4.13], [5.685, 5.338, 0.193], [4.137, 12.066, 8.642], [2.896, 2.726, 1.48], [8.715, 1.381, 0.316], [3.23, 8.136, 13.018], [12.495, 11.305, 9.071], [10.705, 1.255, 10.048], [5.518, 0.406, 2.725]], "Se": [[8.749, 10.628, 8.75], [9.261, 0.568, 4.812], [2.492, 3.55, 3.709], [8.954, 5.172, 8.847], [11.887, 11.918, 6.859], [1.174, 8.026, 11.726], [6.614, 0.161, 0.478], [3.291, 0.238, 1.739], [3.865, 10.48, 12.994], [4.985, 7.663, 5.261], [4.725, 9.63, 8.23], [6.169, 11.625, 3.882], [1.915, 4.683, 9.809], [11.868, 12.603, 10.954], [3.059, 7.211, 2.109], [5.614, 3.253, 9.583], [4.287, 13.106, 6.484], [7.917, 5.324, 12.361], [10.93, 0.871, 0.835], [0.794, 2.801, 0.303], [6.352, 5.928, 2.467], [12.084, 8.948, 9.442], [8.434, 3.32, 1.798], [5.511, 12.663, 10.484], [8.606, 8.223, 4.328], [1.866, 11.503, 9.519], [4.724, 3.155, 0.033], [12.45, 5.135, 7.093], [4.846, 6.939, 11.808], [11.287, 5.198, 0.194], [0.943, 1.829, 8.001], [0.004, 9.449, 3.592], [10.346, 1.586, 7.725], [11.908, 3.348, 10.671], [11.859, 3.796, 3.735], [0.512, 11.379, 0.488], [10.225, 10.344, 1.337], [5.702, 2.438, 4.079], [8.497, 1.545, 11.069], [1.736, 9.16, 6.525], [9.094, 8.548, 11.883], [9.006, 4.43, 5.345], [0.029, 0.412, 3.187]]}}, "structure_relaxed_by_dft": {"cubic_cell_side_angstrom": 13.184, "positions_angstrom": {"As": [[1.995, 8.955, 9.058], [7.18, 10.777, 0.084], [5.189, 7.681, 2.984], [10.605, 6.631, 2.124], [8.838, 8.208, 1.202], [7.666, 10.819, 6.694], [9.703, 8.841, 8.518], [3.924, 9.38, 5.914], [1.056, 5.186, 6.849], [9.443, 10.782, 12.315], [1.037, 5.077, 13.14], [8.428, 12.078, 3.439], [9.591, 10.654, 5.08], [1.234, 5.64, 2.446], [7.177, 4.353, 7.036], [5.807, 10.306, 11.275], [6.96, 1.942, 7.725], [1.202, 3.453, 9.78], [4.872, 2.124, 6.381], [12.459, 9.374, 13.004], [1.944, 12.589, 3.806], [1.449, 10.515, 2.508], [11.78, 9.316, 7.113], [12.71, 7.906, 1.88], [7.924, 8.318, 6.799], [0.539, 2.592, 4.401]], "Ga": [[7.516, 3.807, 10.565], [10.976, 3.161, 1.586], [10.908, 4.117, 8.16], [8.103, 2.484, 4.045], [5.54, 4.958, 0.317], [4.414, 11.862, 8.531], [3.027, 2.436, 1.307], [8.778, 1.363, 0.264], [3.074, 7.995, 13.033], [12.967, 11.759, 9.074], [11.02, 1.629, 10.004], [5.539, 0.019, 2.674]], "Se": [[8.839, 11.064, 8.8], [8.944, 0.549, 5.129], [2.677, 3.768, 3.325], [8.707, 5.119, 8.792], [12.032, 11.717, 6.923], [0.938, 7.925, 11.985], [6.705, 13.157, 0.432], [3.256, 13.167, 1.79], [3.971, 10.183, 12.883], [4.901, 7.249, 5.318], [4.971, 9.546, 8.069], [6.138, 11.254, 3.815], [1.834, 5.675, 9.091], [12.448, 13.15, 10.878], [2.749, 7.59, 2.31], [5.558, 2.914, 9.476], [3.72, 0.089, 6.738], [7.46, 5.485, 12.219], [11.023, 0.905, 0.806], [0.997, 2.678, 0.126], [6.01, 5.534, 2.621], [12.713, 9.134, 9.367], [8.478, 3.27, 1.766], [5.571, 12.547, 10.461], [8.984, 8.345, 4.617], [2.159, 11.331, 9.532], [5.086, 2.635, 0.185], [11.911, 5.837, 6.869], [3.598, 5.775, 12.289], [11.277, 5.238, 0.231], [1.037, 2.819, 7.462], [12.735, 9.534, 3.647], [10.638, 1.83, 7.672], [12.011, 3.908, 10.41], [11.891, 3.873, 3.722], [0.329, 11.373, 0.548], [10.151, 10.268, 1.423], [5.653, 2.131, 3.919], [8.739, 1.7, 11.023], [1.732, 8.634, 6.657], [9.081, 8.39, 11.931], [8.705, 4.49, 5.203], [13.158, 0.595, 3.259]]}}, "run_times": ["a learned potential's quench at 0.5 K/ps in LAMMPS, 4 melts to a run, 4 runs (400 atoms): 7,594 to 7,776 s each on 4 vCPUs (AMD EPYC).", "a learned potential's quench of 6 small cells in LAMMPS (81 atoms): 221 s on 4 vCPUs (AMD EPYC).", "r²SCAN-D3 relaxation, 6 runs (81 atoms): 70 to 388 s each on 16 vCPUs (AMD EPYC, Intel Xeon).", "r²SCAN-D3 single point, 6 runs (81 atoms): 8 to 23 s each on 16 vCPUs (AMD EPYC, Intel Xeon).", "HSE06 single point, 6 runs (81 atoms): 28 to 56 s each on 16 vCPUs (AMD EPYC, Intel Xeon)."]}